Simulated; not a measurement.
{"series": "The size of Re on a site of Ga in crystals with a gap, at the charge +3", "what_changes": "the host", "about": "These values are gathered from the members' own records, and the series may have further members that aren't given here. A pair of members is compared in the methods that have both. The methods disagree on it if two put it in opposite orders, each by more than any stated margin, and it's otherwise too close to tell if one is within that margin. Signs are counted likewise. A percentage is null where the mean size is within the margin. Agreement between methods doesn't show that they're right.", "quantities": [{"quantity": "the relaxation volume with the Fermi level tied to the conduction band's edge, in Å³", "methods_and_checks": ["Plane-wave PAW DFT, from supercells' stresses, with each method on its own lattice. Against measurements, and as a share of their mean size, HSE06 missed the volumes of 12 dopants in Si, Ge, GaAs and diamond by 20% on average, the pressure shifts of 16 levels in Si, Ge, GaAs and InP by 19%, and the traceless dipoles of 6 defects in Si and diamond by 26%, with every clear sign right. Most of those levels' shifts are largely the band's own. No other host was checked, and so no oxide or nitride."], "members": [{"member": "crystalline InGaZnO4 with Ga and Zn ordered", "HSE06": 27.4, "DD-r²SCAN": 26.4, "r²SCAN": 26.0}, {"member": "β-Ga2O3", "HSE06": 28.2, "DD-r²SCAN": 27.3, "r²SCAN": 27.1}], "agreement": {"margin": 0.7, "all methods": {"on_each_member's_sign": {"agree": 2, "disagree": 0}, "on_each_pair's_order": {"agree": 1, "disagree": 0}}, "DD-r²SCAN against HSE06": {"on_each_member's_sign": {"agree": 2, "disagree": 0}, "on_each_pair's_order": {"agree": 1, "disagree": 0}, "mean_difference": -0.95, "mean_absolute_difference_as_percent_of_the_mean_size": 3.4, "mean_absolute_difference_in_changes_between_members_as_percent_of_their_mean_size": 12.5}, "r²SCAN against HSE06": {"on_each_member's_sign": {"agree": 2, "disagree": 0}, "on_each_pair's_order": {"agree": 1, "disagree": 0}, "mean_difference": -1.25, "mean_absolute_difference_as_percent_of_the_mean_size": 4.5, "mean_absolute_difference_in_changes_between_members_as_percent_of_their_mean_size": 37.5}}}]}